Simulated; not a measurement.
{"formula": "LaWGe3", "space_group": "P6_3/mmc", "property": "Bader charges", "method": {"name": "r²SCAN, with Bader's analysis of the density", "program": "our DFT code", "known_error": "In our tests on over 100 crystals, our DFT code's and VASP's mean charges of an element differed by 0.01 e in the median, and by about 0.3 e at most, in perchlorates, where our DFT code's match a calculation with all the electrons."}, "notes": ["A Bader charge is not an oxidation state: in a salt it's usually smaller, and in an alloy it also counts how the atoms share the space.", "Our own script averages the atoms' charges, and gives any maximum of the density on a bond between two like atoms of a non-metal or metalloid to those atoms.", "Electrons between the atoms, as in an electride, count as an atom's unless the density has a maximum there.", "The values leave out spin–orbit coupling."], "structure": {"cell": {"a": 6.301, "c": 5.763}, "sites": [["La", "2c", "1/3", "2/3", 0.25], ["W", "2a", 0, 0, 0], ["Ge", "6h", 0.8015, 0.603, 0.25]], "relaxed_in": "r²SCAN", "starting_structure": "a guess, made by putting other elements into another crystal's structure, and relaxing or resizing it with learned potentials"}, "values": {"mean_charges_e": {"La": 1.53, "W": 0.35, "Ge": -0.63}, "mean_basin_volumes_Å3": {"La": 20.9, "W": 17.7, "Ge": 20.1}}, "ground_state": {"method": "r²SCAN", "program": "our DFT code", "energy_above_hull_meV_per_atom": 61, "magnetic_order": "none"}, "run_times": {"this_property": ["Our DFT code, r²SCAN single point with Bader charges (10 atoms, 576 k-points): 36 s on 4 vCPUs (AMD EPYC)."]}}